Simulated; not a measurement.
{"reaction": "Rh(CH3)Cl2 + Al(CH3)3 → Rh(CH3)2Cl + Al(CH3)2Cl", "what": "Exchange of ligands in the gas: Cl on Rh changes places with CH3 on the Al of Al(CH3)3.", "about": "One reaction of two uncharged molecules in the gas. The first is a precursor for atomic layer or chemical vapour deposition, a fragment of one or the product of its earlier exchanges, and the other a co-reactant, etchant, by-product or radical that it may meet. Such reactions run where doses overlap, and are only analogues of those on a surface. The reaction was listed by rule, so the same pair may react faster in another way, and its molecules may never have been made. Each is taken as a monomer, though some, such as BH3 and many of Al's, dimerise. Formulas show which atoms are joined, and no multiple bonds.", "method": {"program": "PySCF 2.15.1, in Gaussian basis sets with density fitting. Elements beyond Kr have scalar-relativistic core potentials, and lighter ones no relativity.", "search": "The learned potential OrbMol-v2 searched each molecule's shapes, conformers and spins. It sought the path from random guesses with the bonds half made, and by drawing the free molecules together, and followed each saddle down on both sides. Isomers of one complex are taken to interconvert freely.", "structures": "The lowest few forms of each molecule and the lowest path's saddles were relaxed in ωB97X-D3(BJ), in def2-TZVP with def2-SVP on C and H. So were that path's intermediates, and the reactants' complex and the deepest one where the potential binds them by over 34 kJ/mol, in one whole spin. That functional also gave the harmonic vibrations (by finite differences), the dipoles, the Mayer bond orders and the Hirshfeld charges, whose free atoms are spherical, spin-restricted Hartree–Fock ones.", "energies": "Single points on those structures in def2-TZVPD, with no counterpoise correction. ωB97M-V is the main method, and each molecule has the spin that is lowest in it. Open shells are unrestricted, and so is a singlet saddle, pair's complex or molecule with a partly filled d shell, where ωB97X-D3(BJ) finds that lower. Those states were tested for stability only in that functional, from which the others start. The d⁰ molecules of Cr, Ru and Os were tested too, unless a doubt says otherwise, but are taken as open shells only where all four functionals prefer that by 8 kJ/mol or more, since exact exchange favours it. Other singlet molecules are restricted and untested. r²SCAN has no exact exchange, and usually puts barriers too low. Spin–orbit coupling is left out, but for the levels of free O, OH and halogen atoms, which are from separate first-order PBE0 runs in our DFT code.", "CCSD(T)": "On restricted Hartree–Fock orbitals with a frozen core, in def2-TZVPP, plus MP2's change on going to def2-QZVPP. It isn't extrapolated to a complete basis. Transition metals' outer s and p shells, and the d shells of Ga to Br and In to I, are correlated in these valence bases with no counterpoise correction, which overbinds their saddles and complexes (by up to 26 kJ/mol, or 39%, in a few tests in MP2).", "thermal_terms": "Ideal gases at 1 bar, of rigid rotors with unscaled harmonic vibrations, each in one conformer. The entropy of modes under about 100 cm⁻¹ is damped by Grimme's formula. All the methods share these terms.", "rates": "Transition-state theory from the free reactants over each saddle, with Eckart's tunnelling. That is in series with their meeting, as hard spheres 5 Å across, and with the products' parting, by detailed balance with such a meeting (or for a single product, with its falling apart at kT/h). They're forward rates, in the limit of high pressure, with any complex in a steady state. An error of 10 kJ/mol changes one eightfold at 300 °C. The shared entropies' error can be tenfold too, and isn't in the spread."}, "known_errors": ["Against measurements on small molecules, ωB97M-V missed three of our five marks. Its reaction enthalpies are off by 7 kJ/mol on average (8%) in 27 cases with no transition metal, which passed, and by 20 (24%) in 14 with one, which missed. Its 16 rates of abstraction are off threefold on average, which passed. Its 12 other rates are off twentyfold, and their changes between like cases by 106%, which missed. The worst are its only two of transition metals: Ti(NMe2)4 with NH3 is ten million times too slow, for no known reason, and Fe(CO)4 with H2, which changes spin, 20,000 times too fast. Its 20 activation energies are off by 7 kJ/mol (42%), which missed. In that order CCSD(T), which lacks that Ti case, is off by 6%, 16%, elevenfold, eightfold and 21%. Four more cases have no calculated rate. Nearly all the rates are of silanes and germanes, and none is of Mo, W, Ru, Rh or Ir, nor of an exchange between centres, a silylation, an addition to an oxo or a transfer of O.", "In 47 random cases with a rate, most of them small, a separate search from other random starts gave one over ten times higher in 1 (2%), by 300,000 times, and over ten times lower in 2.", "DFT refines only the potential's lowest saddle for a stage, unless that fails. "], "molecules": {"Rh(CH3)Cl2": {"spin": "triplet", "other_spins_over_it_kJ_mol": {"singlet": {"ωB97M-V": 8.5, "PW6B95-D3(BJ)": 12.0, "PBE0-D3(BJ)": 18.1, "r²SCAN-D4": 26.4}}, "reacting_bonds": ["Rh–Cl 2.21 Å, order 1.04"], "charges_e": ["Rh +0.47"], "dipole_D": 1.52, "symmetry_number": 2}, "Al(CH3)3": {"spin": "singlet", "reacting_bonds": ["Al–C 1.96 Å, order 1.05"], "dipole_D": 0.01, "symmetry_number": 6}, "Rh(CH3)2Cl": {"spin": "singlet", "reacting_bonds": ["Rh–C 1.97 Å, order 1.10"], "charges_e": ["Rh +0.41"], "dipole_D": 3.71, "symmetry_number": 1}, "Al(CH3)2Cl": {"spin": "singlet", "reacting_bonds": ["Al–Cl 2.11 Å, order 1.14"], "charges_e": ["Al +0.58"], "dipole_D": 2.18, "symmetry_number": 2}}, "reaction_enthalpy_at_298_K_kJ_mol": {"ωB97M-V": -111.6, "PW6B95-D3(BJ)": -107.6, "PBE0-D3(BJ)": -103.3, "r²SCAN-D4": -96.0, "CCSD(T)": -115.4, "range": "19.4 kJ/mol, 18% of their mean size", "signs": "agree"}, "of_which_zero_point_kJ_mol": 4.1, "reaction_entropy_at_298_K_J_mol_K": -5.6, "ωB97M-V_reaction_free_energy_at_1_bar_kJ_mol": {"100 °C": -110.1, "200 °C": -110.2, "300 °C": -110.5, "400 °C": -110.8}, "paths": [{"whole_spin": "singlet", "tries": 64, "path": "The lowest found. A lower one may exist.", "stages": [{"no_barrier": "On the potential the free reactants can fall together into the products' complex with no barrier. ωB97X-D3(BJ) single points at 24 places on that approach, from +12 to -176 kJ/mol over those molecules in their lowest spins, show none over 4 kJ/mol, though one between two of them wouldn't show, and that functional and basis tend to bind more than ωB97M-V does."}]}, {"whole_spin": "triplet", "tries": 64, "path": "The lowest found. A lower one may exist.", "stages": [{"no_barrier": "On the potential the free reactants can fall together into the products' complex with no barrier. ωB97X-D3(BJ) single points at 20 places on that approach, from +6 to -144 kJ/mol over those molecules in their lowest spins, show none over 4 kJ/mol, though one between two of them wouldn't show, and that functional and basis tend to bind more than ωB97M-V does."}], "lowest_complexes_found": [{"what": "the products' complex", "enthalpy_over_the_free_reactants_at_298_K_kJ_mol": {"ωB97M-V": -203.5, "PW6B95-D3(BJ)": -194.9, "PBE0-D3(BJ)": -199.5, "r²SCAN-D4": -196.6, "range": "8.6 kJ/mol, 4% of their mean size", "signs": "agree"}, "entropy_at_298_K_J_mol_K": -173.0, "parting": ["Rh–Cl 2.44 Å, order 0.53", "Al–C 4.91 Å, order 0.00"], "forming": ["Rh–C 2.01 Å, order 1.08", "Al–Cl 2.29 Å, order 0.61"], "other_bonds_between_the_two": ["Cl–Al 2.29 Å, order 0.61"], "charge_on_the_first_reactants_atoms_e": 0.06, "spin_on_them": 1.88}, {"what": "the reactants' complex", "enthalpy_over_the_free_reactants_at_298_K_kJ_mol": {"ωB97M-V": -53.3, "PW6B95-D3(BJ)": -58.1, "PBE0-D3(BJ)": -61.1, "r²SCAN-D4": -67.1, "range": "13.8 kJ/mol, 23% of their mean size", "signs": "agree"}, "entropy_at_298_K_J_mol_K": -173.9, "parting": ["Rh–Cl 2.24 Å, order 1.04", "Al–C 2.10 Å, order 0.58"], "forming": ["Rh–C 2.31 Å, order 0.56", "Al–Cl 3.75 Å, order 0.00"], "other_bonds_between_the_two": ["Rh–Al 2.53 Å, order 0.35"], "charge_on_the_first_reactants_atoms_e": -0.04, "spin_on_them": 1.75}]}], "rates": {"whole_spin": "singlet", "no_saddle": "The methods enter only by the reaction's free energy, so their agreement says nothing of the rate's error.", "°C": [100, 200, 300, 400], "log10_rate_constant_cm3_per_molecule_and_s": {"hard spheres": [-9.5, -9.5, -9.4, -9.4]}, "ωB97M-V_log10_chance_per_collision": [0.0, 0.0, 0.0, 0.0], "ωB97M-V_limited_at_300_°C_by": "the reactants' meeting, so this is only a ceiling, and the need to line up can make the real rate far lower"}, "doubts": ["Some of these results are doubtful; see the notes after them."], "notes_on_the_results": {"doubts": ["CCSD(T) is unsure for Rh(CH3)Cl2, whose T1 diagnostic is 0.053.", "The rate is the singlet path's, which the reactants in their lowest spins can reach only by a change of spin. That crossing wasn't calculated, and can make it far slower."]}, "run_times": ["search over shapes, conformers and spins, with the learned potential OrbMol-v2, 4 runs (7 to 13 atoms): 26 to 43 s each on 4 vCPUs (AMD EPYC, Intel Xeon).", "ωB97X-D3(BJ) relaxations and vibrations, and single points in four functionals, in PySCF (7 atoms): 1,297 s on 16 vCPUs (Intel Xeon).", "ωB97X-D3(BJ) relaxations and vibrations, and single points in four functionals, in PySCF, 2 runs (10 to 13 atoms): 141 to 320 s each on 4 vCPUs (AMD EPYC).", "ωB97X-D3(BJ) relaxations and vibrations, and single points in four functionals, in PySCF (10 atoms): 218 s on 8 vCPUs (Intel Xeon).", "search for a reaction's path, with the learned potential OrbMol-v2, 2 runs (20 atoms): 541 to 604 s each on 16 vCPUs (AMD EPYC, Intel Xeon).", "ωB97X-D3(BJ) single points along a path, in PySCF, 2 runs (20 atoms): 1,843 to 3,081 s each on 8 vCPUs (AMD EPYC, Intel Xeon).", "ωB97X-D3(BJ) relaxation of a complex, its vibrations, and single points in four functionals, in PySCF, 2 runs (20 atoms): 3,449 to 3,989 s each on 8 vCPUs (AMD EPYC, Intel Xeon).", "CCSD(T) in a triple-zeta basis, and MP2 in that and a quadruple-zeta one, in PySCF (7 atoms): 1,868 s on 16 vCPUs (AMD EPYC).", "CCSD(T) in a triple-zeta basis, and MP2 in that and a quadruple-zeta one, in PySCF, 3 runs (10 to 13 atoms): 167 to 712 s each on 8 vCPUs (AMD EPYC, Intel Xeon)."]}